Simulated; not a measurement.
{"series": "Pairs of Ga on a site of Si with a defect between the sites in 4H-SiC, at the charge 0", "what_changes": "the partner", "about": "These values are gathered from the members' own records, and the series may have further members that aren't given here. A pair of members is compared in the methods that have both. The methods disagree on it if two put it in opposite orders, each by more than any stated margin, and it's otherwise too close to tell if one is within that margin. Signs are counted likewise. A percentage is null where the mean size is within the margin. Agreement between methods doesn't show that they're right.", "quantities": [{"quantity": "the relaxation volume, in Å³", "methods_and_checks": ["Plane-wave PAW DFT, from supercells' stresses, with each method on its own lattice. Against measurements, and as a share of their mean size, HSE06 missed the volumes of 12 dopants in Si, Ge, GaAs and diamond by 20% on average, the pressure shifts of 16 levels in Si, Ge, GaAs and InP by 19%, and the traceless dipoles of 6 defects in Si and diamond by 26%, with every clear sign right. Most of those levels' shifts are largely the band's own. No other host was checked, and so no oxide or nitride."], "members": [{"member": "an interstitial C", "HSE06": 14.8, "DD-r²SCAN": 14.8, "r²SCAN": 15.0}, {"member": "an interstitial F", "HSE06": 14.2, "DD-r²SCAN": 14.1, "r²SCAN": 14.3}, {"member": "an interstitial H", "HSE06": 7.4, "DD-r²SCAN": 7.4, "r²SCAN": 7.6}, {"member": "an interstitial O", "HSE06": 14.4, "DD-r²SCAN": 14.4, "r²SCAN": 14.5}], "agreement": {"margin": 0.7, "all methods": {"on_each_member's_sign": {"agree": 4, "disagree": 0}, "on_each_pair's_order": {"agree": 3, "disagree": 0, "too_close_to_tell": 3}}, "DD-r²SCAN against HSE06": {"on_each_member's_sign": {"agree": 4, "disagree": 0}, "on_each_pair's_order": {"agree": 3, "disagree": 0, "too_close_to_tell": 3}, "mean_difference": -0.025, "mean_absolute_difference_as_percent_of_the_mean_size": 0.2, "mean_absolute_difference_in_changes_between_members_as_percent_of_their_mean_size": 1.3}, "r²SCAN against HSE06": {"on_each_member's_sign": {"agree": 4, "disagree": 0}, "on_each_pair's_order": {"agree": 3, "disagree": 0, "too_close_to_tell": 3}, "mean_difference": 0.15, "mean_absolute_difference_as_percent_of_the_mean_size": 1.2, "mean_absolute_difference_in_changes_between_members_as_percent_of_their_mean_size": 1.8}}}]}